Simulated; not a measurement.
{"series": "Wet etching by OH⁻, with 3 further water molecules: Si–F, with OH or OSiH₃ on the centre", "what_changes": "the number of OSiH₃ groups on the centre", "about": "These values are gathered from the members' own records, and the series may have further members that aren't given here. A pair of members is compared in the methods that have both. The methods disagree on it if two put it in opposite orders, each by more than any stated margin, and it's otherwise too close to tell if one is within that margin. Signs are counted likewise. A percentage is null where the mean size is within the margin. Agreement between methods doesn't show that they're right.", "quantities": [{"quantity": "the free-energy barrier at 25 °C, in kJ/mol, as the largest rise from the separate reactants, their complex or an intermediate", "methods_and_checks": ["Each cluster is a free molecule, whose name gives the bond that breaks after a dash, or as atoms 1 and 2 of its SMILES, and one step's rate isn't a film's etch rate. The functionals' values are def2-TZVPD single points by PySCF 2.15.1, in SMD water unless another continuum is named, on B3LYP-D4's structures, which a learned potential proposed, and with B3LYP-D4's vibrations. Any CCSD(T) is Psi4 1.11's DLPNO, with MP2's correction to the basis limit and ωB97M-V's solvation. The separate reactants are the cluster alone, and the etchant with its waters, each at 1 mol/L but for water, which is pure. Every method's barrier is along the path whose top is the lowest found by ωB97M-V, though it may start from a minimum beside that path, and every method's highest free energy is on that same path, which needn't be the lowest by the other methods. These calculations missed their check against measurements. ωB97M-V's barriers are 13 kJ/mol (17%) off on average for molecules in water, and order 49 of 53 clearly different pairs rightly, but its differences are about as far off as the measured ones are large. Against films' etch rates it's 27 kJ/mol (30%) off for Si, Ge and their compounds, and 44 (54%) too low for metals' oxides. It orders only 24 of 35 clear pairs of films rightly, and wrongly makes nitride faster than silica in dilute HF, and Ge slower than Si in H₂O₂.", "Water's own path also runs in such a bath, so a barrier above water's doesn't mean that this etchant slows the step."], "members": [{"member": "Si(OH)₃–F", "note": "Associative.", "ωB97M-V": 47.8, "PBE0-D3(BJ)": 50.9, "r²SCAN-D4": 44.8, "LC-ωPBE-D3(BJ)": 47.7, "CCSD(T)": 53.1, "ωB97M-V in C-PCM": 47.2}, {"member": "Si(OSiH₃)(OH)₂–F", "note": "Associative.", "ωB97M-V": 50.1, "PBE0-D3(BJ)": 53.7, "r²SCAN-D4": 47.9, "LC-ωPBE-D3(BJ)": 50.1, "CCSD(T)": 55.7, "ωB97M-V in C-PCM": 44.8}, {"member": "Si(OSiH₃)₂(OH)–F", "note": "Associative.", "ωB97M-V": 61.2, "PBE0-D3(BJ)": 64.7, "r²SCAN-D4": 57.0, "LC-ωPBE-D3(BJ)": 64.9, "CCSD(T)": 70.5, "ωB97M-V in C-PCM": 51.8}, {"member": "Si(OSiH₃)₃–F", "note": "Associative. Its record lists a doubt.", "ωB97M-V": 39.3, "PBE0-D3(BJ)": 47.4, "r²SCAN-D4": 38.1, "LC-ωPBE-D3(BJ)": 47.1, "CCSD(T)": 49.7, "ωB97M-V in C-PCM": 39.3}], "agreement": {"margin": 4.0, "all methods": {"on_each_member's_sign": {"agree": 4, "disagree": 0}, "on_each_pair's_order": {"agree": 3, "disagree": 0, "too_close_to_tell": 3}}, "PBE0-D3(BJ) against ωB97M-V": {"on_each_member's_sign": {"agree": 4, "disagree": 0}, "on_each_pair's_order": {"agree": 4, "disagree": 0, "too_close_to_tell": 2}, "mean_difference": 4.58, "mean_absolute_difference_as_percent_of_the_mean_size": 9.2, "mean_absolute_difference_in_changes_between_members_as_percent_of_their_mean_size": 22.2}, "r²SCAN-D4 against ωB97M-V": {"on_each_member's_sign": {"agree": 4, "disagree": 0}, "on_each_pair's_order": {"agree": 5, "disagree": 0, "too_close_to_tell": 1}, "mean_difference": -2.65, "mean_absolute_difference_as_percent_of_the_mean_size": 5.3, "mean_absolute_difference_in_changes_between_members_as_percent_of_their_mean_size": 14.4}, "LC-ωPBE-D3(BJ) against ωB97M-V": {"on_each_member's_sign": {"agree": 4, "disagree": 0}, "on_each_pair's_order": {"agree": 3, "disagree": 0, "too_close_to_tell": 3}, "mean_difference": 2.85, "mean_absolute_difference_as_percent_of_the_mean_size": 5.8, "mean_absolute_difference_in_changes_between_members_as_percent_of_their_mean_size": 40.3}, "CCSD(T) against ωB97M-V": {"on_each_member's_sign": {"agree": 4, "disagree": 0}, "on_each_pair's_order": {"agree": 4, "disagree": 0, "too_close_to_tell": 2}, "mean_difference": 7.65, "mean_absolute_difference_as_percent_of_the_mean_size": 15.4, "mean_absolute_difference_in_changes_between_members_as_percent_of_their_mean_size": 27.9}, "ωB97M-V in C-PCM against ωB97M-V": {"on_each_member's_sign": {"agree": 4, "disagree": 0}, "on_each_pair's_order": {"agree": 5, "disagree": 0, "too_close_to_tell": 1}, "mean_difference": -3.83, "mean_absolute_difference_as_percent_of_the_mean_size": 7.7, "mean_absolute_difference_in_changes_between_members_as_percent_of_their_mean_size": 48.4}}}, {"quantity": "the path's highest free energy above the separate reactants at 25 °C, in kJ/mol", "methods_and_checks": ["Each cluster is a free molecule, whose name gives the bond that breaks after a dash, or as atoms 1 and 2 of its SMILES, and one step's rate isn't a film's etch rate. The functionals' values are def2-TZVPD single points by PySCF 2.15.1, in SMD water unless another continuum is named, on B3LYP-D4's structures, which a learned potential proposed, and with B3LYP-D4's vibrations. Any CCSD(T) is Psi4 1.11's DLPNO, with MP2's correction to the basis limit and ωB97M-V's solvation. The separate reactants are the cluster alone, and the etchant with its waters, each at 1 mol/L but for water, which is pure. Every method's barrier is along the path whose top is the lowest found by ωB97M-V, though it may start from a minimum beside that path, and every method's highest free energy is on that same path, which needn't be the lowest by the other methods. These calculations missed their check against measurements. ωB97M-V's barriers are 13 kJ/mol (17%) off on average for molecules in water, and order 49 of 53 clearly different pairs rightly, but its differences are about as far off as the measured ones are large. Against films' etch rates it's 27 kJ/mol (30%) off for Si, Ge and their compounds, and 44 (54%) too low for metals' oxides. It orders only 24 of 35 clear pairs of films rightly, and wrongly makes nitride faster than silica in dilute HF, and Ge slower than Si in H₂O₂.", "Water's own path also runs in such a bath, so a barrier above water's doesn't mean that this etchant slows the step."], "members": [{"member": "Si(OH)₃–F", "ωB97M-V": 23.6, "PBE0-D3(BJ)": 23.6, "r²SCAN-D4": 15.8, "LC-ωPBE-D3(BJ)": 28.3, "CCSD(T)": 28.5, "ωB97M-V in C-PCM": 16.7}, {"member": "Si(OSiH₃)(OH)₂–F", "ωB97M-V": 25.3, "PBE0-D3(BJ)": 26.6, "r²SCAN-D4": 17.8, "LC-ωPBE-D3(BJ)": 30.7, "CCSD(T)": 33.0, "ωB97M-V in C-PCM": 17.5}, {"member": "Si(OSiH₃)₂(OH)–F", "ωB97M-V": 32.3, "PBE0-D3(BJ)": 36.1, "r²SCAN-D4": 26.6, "LC-ωPBE-D3(BJ)": 39.9, "CCSD(T)": 41.6, "ωB97M-V in C-PCM": 23.4}, {"member": "Si(OSiH₃)₃–F", "ωB97M-V": 39.3, "PBE0-D3(BJ)": 47.4, "r²SCAN-D4": 38.1, "LC-ωPBE-D3(BJ)": 47.1, "CCSD(T)": 49.7, "ωB97M-V in C-PCM": 39.3}], "agreement": {"margin": 4.0, "all methods": {"on_each_member's_sign": {"agree": 4, "disagree": 0}, "on_each_pair's_order": {"agree": 5, "disagree": 0, "too_close_to_tell": 1}}, "PBE0-D3(BJ) against ωB97M-V": {"on_each_member's_sign": {"agree": 4, "disagree": 0}, "on_each_pair's_order": {"agree": 5, "disagree": 0, "too_close_to_tell": 1}, "mean_difference": 3.3, "mean_absolute_difference_as_percent_of_the_mean_size": 11.0, "mean_absolute_difference_in_changes_between_members_as_percent_of_their_mean_size": 49.5}, "r²SCAN-D4 against ωB97M-V": {"on_each_member's_sign": {"agree": 4, "disagree": 0}, "on_each_pair's_order": {"agree": 5, "disagree": 0, "too_close_to_tell": 1}, "mean_difference": -5.55, "mean_absolute_difference_as_percent_of_the_mean_size": 18.4, "mean_absolute_difference_in_changes_between_members_as_percent_of_their_mean_size": 39.9}, "LC-ωPBE-D3(BJ) against ωB97M-V": {"on_each_member's_sign": {"agree": 4, "disagree": 0}, "on_each_pair's_order": {"agree": 5, "disagree": 0, "too_close_to_tell": 1}, "mean_difference": 6.38, "mean_absolute_difference_as_percent_of_the_mean_size": 21.2, "mean_absolute_difference_in_changes_between_members_as_percent_of_their_mean_size": 21.3}, "CCSD(T) against ωB97M-V": {"on_each_member's_sign": {"agree": 4, "disagree": 0}, "on_each_pair's_order": {"agree": 5, "disagree": 0, "too_close_to_tell": 1}, "mean_difference": 8.08, "mean_absolute_difference_as_percent_of_the_mean_size": 26.8, "mean_absolute_difference_in_changes_between_members_as_percent_of_their_mean_size": 33.5}, "ωB97M-V in C-PCM against ωB97M-V": {"on_each_member's_sign": {"agree": 4, "disagree": 0}, "on_each_pair's_order": {"agree": 5, "disagree": 0, "too_close_to_tell": 1}, "mean_difference": -5.9, "mean_absolute_difference_as_percent_of_the_mean_size": 19.6, "mean_absolute_difference_in_changes_between_members_as_percent_of_their_mean_size": 51.0}}}]}